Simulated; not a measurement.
{"property": "local vibrational modes of a defect", "host": "wurtzite GaN", "formula": "GaN", "defect": "B on a site of Ga paired with In on a site of Ga", "symbol": "B_Ga–In_Ga", "charge": "0", "space_group_of_the_host": "P6_3mc", "series": ["Local modes of B on a site of Ga paired with another defect, in wurtzite GaN", "Local modes of B_Ga–In_Ga in wurtzite GaN, by charge", "Local modes of B_Ga–In_Ga(0) across hosts"], "method": "Every value is calculated by DFT, and not measured, in the plane-wave PAW program VASP 6.6.1, and is in the meta-GGA r²SCAN unless it's under another method's name. The cell has 72 sites, on the lattice of r²SCAN in our DFT code, with one mean-value k-point, a cutoff of 500 eV and the PAW files B_GW, Ga_d_GW, In_d and N_GW_new. Each run began with a rough one in PBEsol. The form and spin that it starts from were the lowest at this charge in HSE06, in a search of many sites, shapes and spins in our DFT code, on an earlier build, in which this charge is stable for some Fermi levels. That leaves out states whose carrier spreads into the host's bands. Such a search misses a lower form in about 4% of cases. r²SCAN relaxed that start, and moved the light atom (B#1) by ±0.02 Å along three axes. The other force constants began as the perfect supercell's in r²SCAN, with guessed springs for new bonds. Those that a local mode needs were then calculated, by further moves along it, until at least 95% of it lay along calculated moves. That analysis is by our own code. To compare methods, the screened hybrid HSE06 and the GGAs PBEsol and RPBE were each set to relax the defect in that cell, and to move it there along the highest of those modes, up to three (only the highest of a degenerate set), allowing for a small change in their shape. All keep that one lattice. Each method's own would change its values. There is no dispersion term, spin–orbit coupling, temperature or zero-point expansion of the lattice.", "lab_check": "For modes of heavier atoms, r²SCAN passed a check against 45 measured lines in semiconductors, with none in an oxide. It found no mode for one. Its harmonic values of the rest were 2.0% off on average and 9% at worst, and its changes between defects in one host were 8% off, with the right sign in 269 of the 270 that were over 3%. HSE06 was about 2% off, and PBEsol and RPBE 3 to 4% too low. Over both H and heavier atoms, 45 isotope shifts were 4.6% off. Most of the measured lines were read in abstracts, reviews and tables, and no mode in a gap of the host's bands was among them.", "known_error": "In 95 defects in oxides, nitrides and other crystals with wide gaps, a cell of about twice this size changed local modes by 0.5% on average and 2.6% at most, but for one that relaxed otherwise. A 2×2×2 k-mesh changed those of about 120 defects by 0.2% on average and 3% at most. Harder PAW files at 950 eV changed 115 defects' modes by 0.5% on average and 7% at most. Moving every atom changed three defects' by at most 0.2%. A mode near a band's edge can count as local in one cell and not in another, and one can be missed if it's weakly localised, above all in a gap, or if it lies mostly on a displaced neighbour. Under 1,000 cm⁻¹ HSE06's values, which come from its forces, are now and then rough. ", "definitions": "A local mode here lies outside the perfect crystal's phonon bands (over 1% above their top, or in a gap and 2.5% clear of them), and has at least 30% of its kinetic energy on the light atoms and their neighbours. The defect's other atoms may have modes of their own, which are given apart, and only where they were calculated and lie over 2% above the bands. The point group is that of the atoms within about 3 Å of the defect, to 0.05 Å. Modes that it makes degenerate are given as one, at their mean, since the cell's shape and its k-points can split them, and can lower the point group too. Wavenumbers are harmonic unless they're called anharmonic, and are for each element's commonest isotope. Whether a mode shows in infrared absorption or Raman scattering isn't calculated. A light atom's force constants and own wavenumbers are with every other atom held, along its three principal axes, and aren't lines of a spectrum. Its quartiles are those of the wavenumbers among which its kinetic energy along that axis is shared once all atoms move. Inside the host's bands these are rough, since they rest mostly on the perfect crystal's force constants, and are no sharp lines. A small v is a vacancy.", "structure_in_r²SCAN": {"shape": "One B lies on a 4-fold site of Ga, with 4 N at 1.62 to 1.69 Å. One In lies on a 4-fold site of Ga, with 4 N at 2.11 to 2.14 Å. Those two atoms are 3.15 Å apart.", "point_group": "C1", "atoms_Å": {"B#1": "0.000 0.000 0.000", "N#2": "-0.084 1.514 -0.581", "N#3": "-1.329 -0.803 -0.533", "N#4": "1.393 -0.762 -0.538", "N#5": "0.034 0.024 1.693", "In#6": "1.589 2.723 -0.001", "N#7": "0.040 0.003 -3.265"}, "largest_force_left_eV/Å": 0.005}, "electrons_in_r²SCAN": {"net_spin_μB": 0, "least_gap_within_one_spin_at_the_k_point_eV": 3.48, "energies_of_other_net_spins_above_it_unrelaxed_eV": {"2 μB": 3.43}}, "top_of_the_host's_phonon_bands_in_r²SCAN": "742 cm⁻¹, from the force constants of a perfect cell of 156 sites. Those lack the long-range field of the longest longitudinal optical waves, which may lie higher, or in a gap. Without that field a gap among the optical bands can also close, and a mode in it then isn't listed.", "local_modes": [{"r²SCAN_wavenumber_cm⁻¹": 783, "degeneracy": 1, "lies": "5% above the host's phonon bands, but so near them that the longest longitudinal optical waves, which the cell lacks, may reach it", "shares_of_its_kinetic_energy": {"B#1": 0.49, "N#5": 0.1, "N#4": 0.08, "N#3": 0.07, "N#2": 0.05}, "moves_for_a_longest_of_1": {"B#1": "-0.22 -0.95 0.22", "N#2": "0.07 0.27 -0.07", "N#3": "-0.08 0.28 -0.17", "N#4": "0.18 0.28 -0.13", "N#5": "0.09 0.38 0.07", "N#7": "0.03 0.14 0.02"}, "changes_of_bonds_with_those_moves": {"B#1–N#2": 1.22, "B#1–N#3": -0.59, "B#1–N#4": -0.12, "B#1–N#5": -0.13}, "direction_of_B#1's_move": "77° from the c axis", "isotopes_in_r²SCAN": [{"change": "¹⁰B in place of ¹¹B at B#1", "wavenumber_cm⁻¹": 803, "shift_cm⁻¹": 19.9}], "by_method_cm⁻¹": {"r²SCAN": 783, "HSE06": 800, "PBEsol": 775, "RPBE": 785}, "methods'_range_as_%_of_their_mean": 3.3}, {"r²SCAN_wavenumber_cm⁻¹": 762, "degeneracy": 1, "lies": "3% above the host's phonon bands, but so near them that the longest longitudinal optical waves, which the cell lacks, may reach it", "shares_of_its_kinetic_energy": {"B#1": 0.34, "N#5": 0.13, "N#2": 0.11, "N#3": 0.07, "N#4": 0.03}, "moves_for_a_longest_of_1": {"B#1": "0.98 -0.13 0.12", "N#2": "-0.47 0.18 -0.03", "N#3": "-0.36 0.13 0.02", "N#4": "-0.04 -0.18 -0.21", "N#5": "-0.53 0.08 0.10", "N#7": "-0.19 0.03 -0.06"}, "changes_of_bonds_with_those_moves": {"B#1–N#2": 0.41, "B#1–N#3": 1.0, "B#1–N#4": -0.72}, "direction_of_B#1's_move": "83° from the c axis", "isotopes_in_r²SCAN": [{"change": "¹⁰B in place of ¹¹B at B#1", "wavenumber_cm⁻¹": 776, "shift_cm⁻¹": 13.9}], "by_method_cm⁻¹": {"r²SCAN": 762, "HSE06": 776, "PBEsol": 749, "RPBE": 759}, "methods'_range_as_%_of_their_mean": 3.5}, {"r²SCAN_wavenumber_cm⁻¹": 760, "degeneracy": 1, "lies": "2% above the host's phonon bands, but so near them that the longest longitudinal optical waves, which the cell lacks, may reach it", "shares_of_its_kinetic_energy": {"B#1": 0.29, "N#2": 0.14, "N#3": 0.12, "N#4": 0.1, "N#7": 0.09}, "moves_for_a_longest_of_1": {"B#1": "0.04 -0.29 -0.96", "N#2": "-0.07 0.17 0.58", "N#3": "-0.15 0.08 0.54", "N#4": "0.18 0.01 0.48", "N#5": "-0.06 0.15 -0.13", "N#7": "0.00 0.05 -0.50"}, "changes_of_bonds_with_those_moves": {"B#1–N#2": -0.11, "B#1–N#3": -0.51, "B#1–N#4": -0.48, "B#1–N#5": 0.83}, "direction_of_B#1's_move": "17° from the c axis", "isotopes_in_r²SCAN": [{"change": "¹⁰B in place of ¹¹B at B#1", "wavenumber_cm⁻¹": 771, "shift_cm⁻¹": 11.8}], "by_method_cm⁻¹": {"r²SCAN": 760, "HSE06": 770, "PBEsol": 741, "RPBE": 751}, "methods'_range_as_%_of_their_mean": 3.8}, {"r²SCAN_wavenumber_cm⁻¹": 523, "degeneracy": 1, "lies": "in the gap between the host's phonon bands, from 342 to 538 cm⁻¹", "shares_of_its_kinetic_energy": {"N#5": 0.34, "B#1": 0.25, "N#4": 0.2}, "moves_for_a_longest_of_1": {"B#1": "0.33 -0.22 -0.88", "N#2": "0.11 -0.06 -0.19", "N#3": "0.15 0.02 -0.08", "N#4": "-0.71 0.26 0.07", "N#5": "0.18 0.03 0.98"}, "changes_of_bonds_with_those_moves": {"B#1–N#3": -0.23, "B#1–N#4": -1.4, "B#1–N#5": 1.86}, "direction_of_B#1's_move": "25° from the c axis", "isotopes_in_r²SCAN": [{"change": "¹⁰B in place of ¹¹B at B#1", "no_value": "It then mixes with other modes, or no longer counts as local."}]}, {"r²SCAN_wavenumber_cm⁻¹": 463, "degeneracy": 1, "lies": "in the gap between the host's phonon bands, from 342 to 538 cm⁻¹", "shares_of_its_kinetic_energy": {"B#1": 0.22, "N#2": 0.19, "N#4": 0.15, "N#3": 0.14, "N#5": 0.12}, "moves_for_a_longest_of_1": {"B#1": "-0.33 -0.93 0.18", "N#2": "-0.20 -0.77 0.22", "N#3": "-0.39 -0.61 0.05", "N#4": "-0.30 -0.68 0.08", "N#5": "-0.18 -0.61 0.13", "In#6": "0.06 0.06 0.02"}, "changes_of_bonds_with_those_moves": {"B#1–N#2": 0.12}, "direction_of_B#1's_move": "80° from the c axis", "isotopes_in_r²SCAN": [{"change": "¹⁰B in place of ¹¹B at B#1", "wavenumber_cm⁻¹": 467, "shift_cm⁻¹": 4.4}]}, {"r²SCAN_wavenumber_cm⁻¹": 458, "degeneracy": 1, "lies": "in the gap between the host's phonon bands, from 342 to 538 cm⁻¹", "shares_of_its_kinetic_energy": {"B#1": 0.24, "N#4": 0.19, "N#3": 0.17, "N#2": 0.12, "N#5": 0.09}, "moves_for_a_longest_of_1": {"B#1": "-0.91 0.38 0.16", "N#2": "-0.54 0.30 0.06", "N#3": "-0.71 0.23 0.08", "N#4": "-0.75 0.26 0.11", "N#5": "-0.49 0.24 0.08"}, "changes_of_bonds_with_those_moves": {"B#1–N#4": 0.2}, "direction_of_B#1's_move": "81° from the c axis", "isotopes_in_r²SCAN": [{"change": "¹⁰B in place of ¹¹B at B#1", "wavenumber_cm⁻¹": 463, "shift_cm⁻¹": 4.6}]}, {"r²SCAN_wavenumber_cm⁻¹": 455, "degeneracy": 1, "lies": "in the gap between the host's phonon bands, from 342 to 538 cm⁻¹", "shares_of_its_kinetic_energy": {"B#1": 0.24, "N#5": 0.17, "N#3": 0.14, "N#2": 0.13, "N#4": 0.12}, "moves_for_a_longest_of_1": {"B#1": "-0.16 -0.13 -0.98", "N#2": "-0.10 0.00 -0.65", "N#3": "-0.21 -0.11 -0.63", "N#4": "-0.14 -0.11 -0.62", "N#5": "-0.10 -0.09 -0.75", "N#7": "0.00 -0.01 -0.11"}, "changes_of_bonds_with_those_moves": {"B#1–N#4": -0.11, "B#1–N#5": 0.23}, "direction_of_B#1's_move": "12° from the c axis", "isotopes_in_r²SCAN": [{"change": "¹⁰B in place of ¹¹B at B#1", "wavenumber_cm⁻¹": 459, "shift_cm⁻¹": 4.5}]}], "light_atoms_in_r²SCAN": [{"atom": "B#1", "neighbours_Å": {"N#2": 1.624, "N#3": 1.642, "N#4": 1.677, "N#5": 1.694}, "principal_axes": [{"axis": "-0.33 -0.93 0.13", "force_constant_eV/Å²": 18.2, "own_wavenumber_cm⁻¹": 670, "quartiles_cm⁻¹": [460, 710, 780]}, {"axis": "-0.91 0.28 -0.31", "force_constant_eV/Å²": 15.6, "own_wavenumber_cm⁻¹": 621, "quartiles_cm⁻¹": [460, 610, 760]}, {"axis": "-0.25 0.22 0.94", "force_constant_eV/Å²": 14.3, "own_wavenumber_cm⁻¹": 594, "quartiles_cm⁻¹": [450, 520, 760]}]}], "bonds_by_method_Å": {"mean from B#1 to N#2, N#3 and N#4": {"r²SCAN": 1.648, "HSE06": 1.648, "PBEsol": 1.644, "RPBE": 1.638}}, "host_crystal": {"primitive_cell_Å": ["3.1839 0.0000 0.0000", "-1.5920 2.7574 0.0000", "0.0000 0.0000 5.1846"], "supercell_matrices": {"72 sites": [[-2, 1, 1], [2, -1, 1], [3, 3, 1]]}}, "run_times": ["r²SCAN relaxation, force constants and local modes, in VASP, in the small cell (72 atoms): 9,016 s on 16 vCPUs (AMD EPYC).", "HSE06 relaxation and displacements, in VASP, in the small cell (72 atoms): 2,142 s on 32 vCPUs (Intel Xeon).", "PBEsol relaxation and displacements, in VASP, in the small cell (72 atoms): 659 s on 16 vCPUs (Intel Xeon).", "RPBE relaxation and displacements, in VASP, in the small cell (72 atoms): 726 s on 16 vCPUs (AMD EPYC).", "r²SCAN single point at another spin, in VASP, in the small cell (72 atoms): 282 s on 16 vCPUs (Intel Xeon)."]}